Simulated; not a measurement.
{"material": "Pbcn Mo₂C(010) on R-3 MgTiO₃(10-14)", "family": "metals on semiconductors and insulators", "design": {"substrate": "MgTiO3", "film": "Mo2C", "fit": 1}, "method": "One abrupt interface between two stoichiometric slabs in vacuum, at 0 K, with the film strained to the substrate. Indices are on the axes of each space group's standard setting. Each crystal was relaxed beforehand in r²SCAN+rVV10 in VASP. The learned potential PET-MAD ranked its faces and endings, and with D3 chose the arrangement, and but for magnetic metals and some other magnets set the film's thinning and inner displacements and each slab's far face, which DFT holds as they are. r²SCAN+rVV10 in our DFT code (PAW, 480 eV, dipole correction) relaxed up to 6 Å on each side of the interface, and the same atoms of each slab alone, for up to three pairs of endings. The values are those of the pair with the highest work of separation less the cost of its two cuts, which is the potential's less what the bare slabs gain in DFT. Band edges are those of the unstrained bulk crystals in HSE06, plus any spin–orbit shift from r²SCAN in VASP, lined up by the atoms' potentials in each slab's middle, and followed to the interface along any field there.", "check_against_measurements": {"summary": "The barriers were compared with published measurements on 249 pairs, whatever face was measured and with a pair's two barriers related by its measured gap, and were 0.45 eV off for electrons and 0.53 for holes (root mean square), with the largest misses on wide gaps. Their differences between two substrates under one metal beat predicting none, though for electrons only narrowly without the gaps of over 5 eV, but those between two metals on one substrate didn't: they were 0.44 eV off against 0.38, though 70% of those measured at 0.2 eV or more had the right sign. The works were compared with those of 62 pairs, mostly from liquid drops on ceramics or glass and then raised by 28% (the median by which the solid metals' calculated surface energies exceed their liquids' measured surface tensions), and were 0.76 J/m² too high on average, most of all on nitrides, SiC and diamond, and their differences were worse than predicting none (1.04 against 0.54 J/m²). The dipole is unchecked. Where two metals' barriers were calculated to differ by 0.65 eV or more, the measured difference was typically a third of that, so a ranking of metals is the calculation's, and may not hold in real contacts. The 25 electron barriers that were calculated at 0.6 eV or less, with 1.5 eV or more for holes, were 0.5 eV too low on average. About a fifth of the library was added after this comparison: most of its magnets, ordered alloys and semimetals, every crystal of over 24 atoms, and those with Pr, Nd or a noble gas. Eleven electron barriers with those metals, seven of them Cr's, were then 0.77 eV off, or 0.43 without Cr on BN, which was 2.2 eV too low. Three more were stopped unfinished.", "properties": {"electron barrier": {"bar": "missed, with an error in a change of substrate of 0.63 eV, against a bar of 0.40 and 1.31 for predicting no change", "least_change_taken_as_resolved": "0.65 eV"}, "hole barrier": {"bar": "missed, with an error in a change of substrate of 0.80 eV, against a bar of 0.40 and 1.71 for predicting no change", "least_change_taken_as_resolved": "0.8 eV"}}, "failed": {"a barrier's change between two metals on one substrate": "an error of 0.44 eV, against a bar of 0.40 and 0.38 for predicting no change", "work of separation": "an error in a change of 1.04 J/m², against a bar of 0.45 and 0.54 for predicting no change"}}, "known_limit": "Against measurements of liquid metals on crystals with a gap, this method's works of separation did worse than predicting no change. They are those of ideal, clean faces, and can be many times the measured ones, above all on diamond, SiC and nitrides. Our DFT code often warns that a k-mesh, which is shifted off Γ, lacks the crystal's symmetry. For 107 bulk crystals with that warning, the HSE06 gaps were within 0.1 eV of VASP's. Its effect on the slabs is untested.", "warnings": ["Nothing tests how far the two crystals would react in time, or whether this interface could be grown. Other faces, endings or oxygen contents can give very different values."], "caution": "Some of these results are doubtful; see the notes after them.", "substrate": {"formula": "MgTiO3", "space_group": "R-3", "lattice_lengths_A": [5.045, 5.045, 13.805], "face": "(10-14)", "cells_in_the_ending": 1, "outer_planes_before_relaxing": "O, O₂ at 0.7 Å, MgTi at 1.1 Å, MgTi at 1.5 Å (the cut goes through a plane of O₂, and leaves it partly filled, with O)", "on_the_relaxed_bare_face": "each element's outermost atom lies at a depth of 0.0 Å for O, 1.0 Å for Ti and 1.1 Å for Mg", "hse06_gap_eV": 5.27, "r2scan_rvv10_gap_without_spin_orbit_coupling_eV": 4.02, "spin_orbit_coupling_included": false, "bare_ionisation_energy_eV": 8.41, "bare_electron_affinity_eV": 3.14}, "film": {"formula": "Mo2C", "space_group": "Pbcn", "lattice_lengths_A": [4.721, 6.046, 5.207], "face": "(010)", "cells_in_the_ending": 1, "outer_planes_before_relaxing": "Mo₂C, Mo₂C at 1.5 Å", "on_the_relaxed_bare_face": "each element's outermost atom lies at a depth of 0.0 Å for C and 0.2 Å for Mo", "note": "The lattice lengths are the unstrained crystal's, and the bare levels the strained film's.", "bare_work_function_eV": 4.3}, "fit": "3 cells of Mo₂C(010) on 2 of MgTiO₃(10-14), with [001] along [1-210], in 74.9 Å² and 212 atoms; the film is strained by +4.8% and −3.1% in the plane and −0.9% along its normal", "values": {"electron_barrier_eV": 0.82, "hole_barrier_eV": 4.44, "work_of_separation_J_per_m2": 1.75, "shortest_distance_across_A": 2.06, "interface_dipole_eV": 0.34}, "standard_errors": {"work_of_separation_J_per_m2": 0.07, "electron_barrier_eV": 0.05, "hole_barrier_eV": 0.05, "interface_dipole_eV": 0.13, "shortest_distance_across_A": 0.01}, "definitions": {"electron_barrier_eV": "The substrate's conduction edge less the Fermi level.", "hole_barrier_eV": "The Fermi level less the substrate's valence edge.", "work_of_separation_J_per_m2": "The energy to part the interface into two relaxed slabs, with the film still strained.", "shortest_distance_across_A": "The shortest distance between an atom of the substrate and one of the film.", "interface_dipole_eV": "How far joining raises the film's levels against the substrate's, from where a common vacuum level puts them.", "standard_errors": "Rough allowances for tied endings, a field in a slab, charge in r²SCAN's bands or a semimetal's gap on the k-mesh. They aren't statistical, and leave out the method's own error."}, "search": ["the learned potential PET-MAD, with D3's dispersion, relaxed 32 placings of 2 pairs of endings, and has a work of separation of 1.81 J/m² for this one", "MgTiO₃ ends, before relaxing and in one cell of its face, in O, O₂ at 0.7 Å, MgTi at 1.1 Å, MgTi at 1.5 Å (the cut goes through a plane of O₂, and leaves it partly filled, with O)", "Mo₂C ends, before relaxing and in one cell of its face, in Mo₂C, Mo₂C at 1.5 Å"], "other_endings": ["in the same DFT with Mo₂C ending in another arrangement of the same planes, which ranks 0.16 J/m² behind: electron barrier 0.92 eV, hole barrier 4.34 eV, dipole +0.08 eV and work of separation 1.61 J/m², with a bare work function of 4.14 eV for Mo₂C and Mo–O nearest across (its joined cell's furthest atom, of O, moved 0.82 Å)", "another pair of endings ties with the first, in this ranking or in the potential's alone, so its values could have come first"], "bonding": "shortest distance across 2.06 Å (Mo–O, the film's atom first); contacts within 1.17 times their covalent radii and 0.7 Å of both atoms' shortest: Mo–O 10.7 per nm² at 2.06–2.45 Å, C–Mg 1.3 per nm² at 2.37 Å, C–Ti 2.7 per nm² at 2.41–2.69 Å, Mo–Ti 1.3 per nm² at 2.56 Å, Mo–Mg 1.3 per nm² at 3.03 Å", "structure": {"cell_A": [[5.045, 0.0, 0.0], [0.0, 14.847, 0.0], [0.0, 0.0, 44.8]], "symbols": "O O O Mg Ti Ti Mg O O O O O O Mg Ti Ti Mg O O O O O O Mg Ti Ti Mg O O O O O O Mg Ti Ti Mg O O O O O O Mg Ti Ti Mg O O O O O O Mg Ti Ti Mg O O O O O O Mg Ti Ti Mg O O O O O O Mg Ti Ti Mg O O O O O O Mg Ti Ti Mg O O O O O O Mg Ti Ti Mg O O O O O O Mg Ti Ti Mg O O O O O O Mg Ti Ti Mg O O O O O O Mg Ti Ti Mg O O O O O O Mg Ti Ti Mg O O O Mo Mo C C Mo Mo Mo Mo C C Mo Mo Mo Mo C C Mo Mo Mo Mo C C Mo Mo Mo Mo C C Mo Mo Mo Mo C C Mo Mo Mo Mo C C Mo Mo Mo Mo C C Mo Mo Mo Mo C C Mo Mo Mo Mo C C Mo Mo Mo Mo C C Mo Mo Mo Mo C C Mo Mo", "substrate_atoms": 140, "positions_from_the_learned_potential_A": [[1.51, 0.13, 7.2], [0.62, 4.9, 7.87], [4.23, 1.17, 7.85], [0.09, 2.91, 8.32], [0.16, 6.67, 8.17], [2.6, 0.72, 8.5], [2.42, 4.56, 8.76], [3.39, 6.3, 8.81], [1.93, 2.53, 8.87], [1.0, 7.2, 9.7], [4.06, 3.64, 9.84], [3.24, 0.96, 10.57], [1.68, 4.57, 10.64], [2.54, 6.42, 10.89], [2.54, 2.63, 10.88], [0.0, 4.19, 11.34], [0.01, 0.45, 11.33], [0.85, 2.29, 11.6], [4.35, 5.88, 11.66], [3.52, 3.23, 12.37], [1.54, 7.03, 12.55], [0.7, 4.38, 13.29], [4.2, 0.55, 13.3], [0.0, 2.38, 13.6], [5.04, 6.08, 13.61], [2.52, 0.18, 14.03], [2.52, 3.89, 14.04], [3.36, 5.71, 14.34], [1.83, 1.89, 14.36], [0.98, 6.66, 15.09], [4.06, 3.03, 15.26], [3.22, 0.38, 16.0], [1.68, 3.98, 16.01], [2.52, 5.8, 16.31], [2.52, 2.09, 16.32], [0.0, 3.61, 16.74], [5.04, 7.31, 16.75], [0.84, 1.72, 17.05], [4.35, 5.31, 17.07], [3.51, 2.67, 17.8], [1.54, 6.46, 17.97], [0.7, 3.81, 18.7], [4.2, 7.4, 18.72], [0.0, 1.81, 19.02], [5.04, 5.51, 19.03], [2.52, 7.04, 19.45], [2.52, 3.32, 19.46], [3.36, 5.15, 19.76], [1.83, 1.32, 19.77], [1.0, 6.1, 20.52], [4.04, 2.45, 20.71], [3.23, 7.25, 21.46], [1.68, 3.43, 21.44], [2.5, 5.28, 21.78], [2.53, 1.5, 21.73], [0.04, 3.03, 22.12], [0.03, 6.74, 22.15], [0.8, 1.15, 22.42], [4.36, 4.76, 22.44], [3.38, 2.01, 23.3], [1.49, 5.96, 23.47], [0.59, 3.16, 24.1], [4.1, 6.84, 24.33], [4.96, 1.2, 24.26], [4.84, 4.87, 24.34], [2.43, 6.39, 25.08], [2.33, 2.57, 25.02], [3.19, 4.42, 24.89], [1.38, 0.65, 25.44], [0.79, 5.44, 25.88], [1.51, 7.56, 7.2], [0.62, 12.32, 7.87], [4.23, 8.6, 7.85], [0.09, 10.33, 8.32], [0.16, 14.09, 8.17], [2.6, 8.15, 8.5], [2.42, 11.98, 8.76], [3.39, 13.73, 8.81], [1.93, 9.95, 8.87], [1.0, 14.62, 9.7], [4.06, 11.06, 9.84], [3.24, 8.38, 10.57], [1.68, 11.99, 10.64], [2.54, 13.85, 10.89], [2.54, 10.05, 10.88], [0.0, 11.61, 11.34], [0.01, 7.88, 11.33], [0.85, 9.71, 11.6], [4.35, 13.31, 11.66], [3.52, 10.65, 12.37], [1.54, 14.45, 12.55], [0.7, 11.8, 13.29], [4.2, 7.97, 13.3], [0.0, 9.8, 13.6], [5.04, 13.5, 13.61], [2.52, 7.6, 14.03], [2.52, 11.31, 14.04], [3.36, 13.14, 14.34], [1.83, 9.31, 14.36], [0.98, 14.08, 15.09], [4.06, 10.45, 15.26], [3.22, 7.81, 16.0], [1.68, 11.4, 16.01], [2.52, 13.23, 16.31], [2.52, 9.51, 16.32], [0.0, 11.03, 16.74], [5.04, 14.74, 16.75], [0.84, 9.14, 17.05], [4.35, 12.74, 17.07], [3.51, 10.09, 17.8], [1.54, 13.88, 17.97], [0.7, 11.23, 18.7], [4.2, 14.83, 18.72], [0.0, 9.23, 19.02], [5.04, 12.94, 19.03], [2.52, 14.46, 19.45], [2.52, 10.74, 19.46], [3.36, 12.57, 19.76], [1.83, 8.74, 19.77], [1.0, 13.51, 20.51], [4.06, 9.86, 20.71], [3.22, 14.67, 21.41], [1.7, 10.83, 21.45], [2.54, 12.68, 21.7], [2.54, 8.93, 21.76], [0.03, 10.45, 22.14], [0.0, 14.18, 22.08], [0.84, 8.57, 22.48], [4.36, 12.15, 22.45], [3.49, 9.53, 23.31], [1.59, 13.34, 23.37], [0.71, 10.65, 24.11], [4.22, 14.25, 24.04], [0.04, 8.64, 24.37], [0.11, 12.45, 24.28], [2.61, 13.9, 24.94], [2.55, 10.42, 24.87], [3.55, 12.15, 25.26], [1.69, 8.21, 25.47], [1.05, 12.82, 25.87], [4.13, 14.3, 37.43], [2.47, 1.47, 37.43], [0.77, 0.47, 37.6], [3.29, 12.84, 36.17], [1.63, 14.11, 36.06], [4.97, 1.68, 36.05], [2.44, 1.7, 34.64], [4.15, 14.09, 34.64], [0.77, 12.84, 34.6], [3.3, 0.47, 33.12], [4.97, 1.72, 33.12], [1.63, 14.06, 33.12], [4.15, 14.07, 31.62], [2.48, 1.69, 31.6], [0.78, 0.47, 31.62], [3.29, 12.82, 30.15], [1.62, 14.07, 30.11], [5.01, 1.67, 30.07], [2.58, 1.78, 28.56], [4.11, 14.1, 28.71], [0.74, 12.81, 28.57], [3.43, 0.37, 27.04], [0.06, 1.51, 27.27], [1.65, 14.27, 27.28], [4.13, 4.41, 37.43], [2.47, 6.42, 37.43], [0.77, 5.42, 37.6], [3.29, 2.94, 36.17], [1.63, 4.21, 36.06], [4.97, 6.63, 36.05], [2.44, 6.65, 34.64], [4.15, 4.19, 34.64], [0.77, 2.95, 34.6], [3.3, 5.42, 33.12], [4.97, 6.67, 33.12], [1.63, 4.16, 33.12], [4.14, 4.16, 31.63], [2.45, 6.66, 31.66], [0.77, 5.41, 31.65], [3.34, 2.93, 30.14], [1.64, 4.18, 30.14], [4.96, 6.64, 30.17], [2.45, 6.67, 28.79], [4.15, 4.24, 28.66], [0.79, 2.93, 28.61], [3.24, 5.61, 27.18], [4.96, 6.56, 27.37], [1.65, 4.34, 27.39], [4.13, 9.36, 37.43], [2.47, 11.36, 37.43], [0.77, 10.37, 37.6], [3.29, 7.89, 36.17], [1.63, 9.16, 36.06], [4.97, 11.58, 36.05], [2.44, 11.6, 34.64], [4.15, 9.14, 34.64], [0.77, 7.9, 34.6], [3.3, 10.37, 33.12], [4.97, 11.62, 33.12], [1.63, 9.11, 33.12], [4.15, 9.13, 31.65], [2.45, 11.62, 31.63], [0.76, 10.39, 31.64], [3.29, 7.93, 30.21], [1.62, 9.18, 30.15], [4.95, 11.58, 30.08], [2.43, 11.57, 28.69], [4.08, 9.14, 28.67], [0.75, 7.92, 28.7], [3.23, 10.28, 27.11], [4.86, 11.46, 27.15], [1.54, 9.22, 27.28]], "relaxed_positions_A": [[1.51, 0.13, 7.2], [0.62, 4.9, 7.87], [4.23, 1.17, 7.85], [0.09, 2.91, 8.32], [0.16, 6.67, 8.17], [2.6, 0.72, 8.5], [2.42, 4.56, 8.76], [3.39, 6.3, 8.81], [1.93, 2.53, 8.87], [1.0, 7.2, 9.7], [4.06, 3.64, 9.84], [3.24, 0.96, 10.57], [1.68, 4.57, 10.64], [2.54, 6.42, 10.89], [2.54, 2.63, 10.88], [0.0, 4.19, 11.34], [0.01, 0.45, 11.33], [0.85, 2.29, 11.6], [4.35, 5.88, 11.66], [3.52, 3.23, 12.37], [1.54, 7.03, 12.55], [0.7, 4.38, 13.29], [4.2, 0.55, 13.3], [0.0, 2.38, 13.6], [5.04, 6.08, 13.61], [2.52, 0.18, 14.03], [2.52, 3.89, 14.04], [3.36, 5.71, 14.34], [1.83, 1.89, 14.36], [0.98, 6.66, 15.09], [4.06, 3.03, 15.26], [3.22, 0.38, 16.0], [1.68, 3.98, 16.01], [2.52, 5.8, 16.31], [2.52, 2.09, 16.32], [0.0, 3.61, 16.74], [5.04, 7.31, 16.75], [0.84, 1.72, 17.05], [4.35, 5.31, 17.07], [3.51, 2.67, 17.8], [1.54, 6.46, 17.97], [0.7, 3.81, 18.7], [4.2, 7.4, 18.72], [0.0, 1.81, 19.02], [5.04, 5.51, 19.03], [2.52, 7.04, 19.45], [2.52, 3.32, 19.46], [3.36, 5.15, 19.76], [1.83, 1.32, 19.77], [0.99, 6.1, 20.51], [4.04, 2.45, 20.69], [3.22, 7.24, 21.45], [1.68, 3.43, 21.42], [2.49, 5.27, 21.81], [2.53, 1.51, 21.74], [0.04, 3.04, 22.12], [0.02, 6.74, 22.18], [0.81, 1.16, 22.4], [4.36, 4.76, 22.44], [3.39, 2.02, 23.28], [1.48, 5.94, 23.47], [0.62, 3.16, 24.06], [4.1, 6.86, 24.3], [4.97, 1.2, 24.28], [4.88, 4.85, 24.37], [2.46, 6.39, 25.07], [2.36, 2.58, 25.03], [3.21, 4.44, 24.91], [1.42, 0.66, 25.44], [0.8, 5.46, 25.89], [1.51, 7.56, 7.2], [0.62, 12.32, 7.87], [4.23, 8.6, 7.85], [0.09, 10.33, 8.32], [0.16, 14.09, 8.17], [2.6, 8.15, 8.5], [2.42, 11.98, 8.76], [3.39, 13.73, 8.81], [1.93, 9.95, 8.87], [1.0, 14.62, 9.7], [4.06, 11.06, 9.84], [3.24, 8.38, 10.57], [1.68, 11.99, 10.64], [2.54, 13.85, 10.89], [2.54, 10.05, 10.88], [0.0, 11.61, 11.34], [0.01, 7.88, 11.33], [0.85, 9.71, 11.6], [4.35, 13.31, 11.66], [3.52, 10.65, 12.37], [1.54, 14.45, 12.55], [0.7, 11.8, 13.29], [4.2, 7.97, 13.3], [0.0, 9.8, 13.6], [5.04, 13.5, 13.61], [2.52, 7.6, 14.03], [2.52, 11.31, 14.04], [3.36, 13.14, 14.34], [1.83, 9.31, 14.36], [0.98, 14.08, 15.09], [4.06, 10.45, 15.26], [3.22, 7.81, 16.0], [1.68, 11.4, 16.01], [2.52, 13.23, 16.31], [2.52, 9.51, 16.32], [0.0, 11.03, 16.74], [5.04, 14.74, 16.75], [0.84, 9.14, 17.05], [4.35, 12.74, 17.07], [3.51, 10.09, 17.8], [1.54, 13.88, 17.97], [0.7, 11.23, 18.7], [4.2, 14.83, 18.72], [0.0, 9.23, 19.02], [5.04, 12.94, 19.03], [2.52, 14.46, 19.45], [2.52, 10.74, 19.46], [3.36, 12.57, 19.76], [1.83, 8.74, 19.77], [0.99, 13.51, 20.49], [4.06, 9.85, 20.71], [3.22, 14.66, 21.38], [1.69, 10.83, 21.43], [2.54, 12.67, 21.72], [2.55, 8.94, 21.79], [0.03, 10.47, 22.16], [0.01, 14.18, 22.09], [0.85, 8.57, 22.49], [4.36, 12.15, 22.42], [3.49, 9.53, 23.31], [1.58, 13.36, 23.34], [0.72, 10.67, 24.08], [4.24, 14.26, 24.02], [0.07, 8.65, 24.4], [0.11, 12.48, 24.3], [2.61, 13.92, 24.92], [2.55, 10.46, 24.89], [3.54, 12.16, 25.25], [1.69, 8.14, 25.51], [1.01, 12.83, 25.9], [4.13, 14.31, 37.49], [2.46, 1.47, 37.49], [0.76, 0.48, 37.67], [3.29, 12.84, 36.24], [1.62, 14.11, 36.12], [4.96, 1.68, 36.12], [2.44, 1.7, 34.7], [4.14, 14.09, 34.71], [0.77, 12.85, 34.67], [3.29, 0.47, 33.19], [4.97, 1.73, 33.18], [1.62, 14.07, 33.18], [4.15, 14.07, 31.69], [2.45, 1.7, 31.67], [0.78, 0.47, 31.68], [3.29, 12.83, 30.23], [1.62, 14.09, 30.15], [4.99, 1.68, 30.12], [2.57, 1.78, 28.62], [4.13, 14.07, 28.76], [0.76, 12.82, 28.61], [3.44, 0.39, 27.11], [0.06, 1.49, 27.3], [1.68, 14.24, 27.29], [4.13, 4.41, 37.49], [2.46, 6.42, 37.49], [0.76, 5.43, 37.67], [3.29, 2.94, 36.24], [1.62, 4.21, 36.12], [4.96, 6.63, 36.12], [2.44, 6.65, 34.7], [4.14, 4.2, 34.71], [0.77, 2.95, 34.67], [3.29, 5.42, 33.19], [4.97, 6.68, 33.18], [1.62, 4.17, 33.18], [4.14, 4.18, 31.69], [2.44, 6.67, 31.72], [0.77, 5.42, 31.7], [3.32, 2.94, 30.21], [1.63, 4.2, 30.19], [4.94, 6.64, 30.2], [2.43, 6.68, 28.85], [4.14, 4.21, 28.69], [0.78, 2.93, 28.63], [3.23, 5.64, 27.23], [4.95, 6.57, 27.39], [1.66, 4.33, 27.42], [4.13, 9.36, 37.49], [2.46, 11.37, 37.49], [0.76, 10.38, 37.67], [3.29, 7.89, 36.24], [1.62, 9.16, 36.12], [4.96, 11.58, 36.12], [2.44, 11.6, 34.7], [4.14, 9.15, 34.71], [0.77, 7.9, 34.67], [3.29, 10.37, 33.19], [4.97, 11.62, 33.18], [1.62, 9.12, 33.18], [4.16, 9.14, 31.72], [2.45, 11.62, 31.69], [0.77, 10.39, 31.7], [3.29, 7.94, 30.28], [1.62, 9.2, 30.18], [4.96, 11.59, 30.14], [2.42, 11.58, 28.75], [4.09, 9.12, 28.71], [0.76, 7.92, 28.72], [3.26, 10.3, 27.15], [4.88, 11.47, 27.18], [1.54, 9.28, 27.32]], "largest_force_eV_per_A": 0.061}, "notes_on_the_results": {"warnings": ["MgTiO₃'s bare levels, and so the dipole, are those of its partly filled plane, and may be far from a real surface's. So may the line-up, where the crystals hardly bond."]}, "run_times": ["structure search with the learned potential PET-MAD and D3 (212 atoms): 461 s on 16 vCPUs (AMD EPYC).", "r²SCAN+rVV10 potentials and edges of a bulk crystal in our DFT code (10 atoms): 5 s on 16 vCPUs (AMD EPYC).", "HSE06 band edges of a bulk crystal in our DFT code (10 atoms): 7 s on 16 vCPUs (AMD EPYC).", "r²SCAN+rVV10 relaxation of a slab in our DFT code, 5 runs (72 to 212 atoms): 104 to 2,509 s each on 16 vCPUs (Intel Xeon).", "r²SCAN+rVV10 single point of a slab in our DFT code, 5 runs (72 to 212 atoms): 49 to 401 s each on 16 vCPUs (Intel Xeon)."]}